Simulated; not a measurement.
{"series": "Adsorption of the methylaluminium chlorides on θ-TaN(0001), with a full layer of NH in the places of the next N", "what_changes": "the number of Cl", "about": "These values are gathered from the members' own records, and the series may have further members that aren't given here. A pair of members is compared in the methods that have both. The methods disagree on it if two put it in opposite orders, each by more than any stated margin, and it's otherwise too close to tell if one is within that margin. Signs are counted likewise. A percentage is null where the mean size is within the margin. Agreement between methods doesn't show that they're right.", "quantities": [{"quantity": "adsorption energy, in eV", "methods_and_checks": ["Plane-wave PAW DFT, with one adsorbate in a periodic slab's cell. A learned potential proposed the poses, r²SCAN+rVV10 relaxed the best, and the other functionals took its lowest structure, which they relaxed again on metals and left as it was elsewhere, so another form may be lower in them. Each value is for the lowest structure found in which the adsorbate stays whole, counted from the clean slab and the free adsorbate, and is negative for binding. A member that reacted in every start, or in effect in its lowest structure, is missing. Reactions weren't searched for and no barrier was calculated, so a member with no remark on a lower product may be only metastable too. Members can also differ in their cell, as each one's coverage shows, and unlike surfaces in their slab's thickness and in how fully they're ended."], "members": [{"member": "AlMe3", "note": "1.1 per nm²; Al bonded to the surface's N at 2.05 Å; counted from the monomer, though its vapour can be largely dimers; its class is unchecked against measurements", "r²SCAN+rVV10": -0.9, "rev-vdW-DF2": -0.67, "vdW-DF2": -0.37}, {"member": "AlMe2Cl", "note": "1.1 per nm²; Al bonded to the surface's N at 1.99 Å, hydrogen-bonded; counted from the monomer, though its vapour can be largely dimers; its class is unchecked against measurements", "r²SCAN+rVV10": -1.23, "rev-vdW-DF2": -0.99, "vdW-DF2": -0.67}, {"member": "AlCl3", "note": "1.1 per nm²; Al bonded to the surface's N at 1.85 Å, hydrogen-bonded, with 1 N–H bond of the slab opened; counted from the monomer, though its vapour can be largely dimers; its class is unchecked against measurements", "r²SCAN+rVV10": -2.06, "rev-vdW-DF2": -1.8, "vdW-DF2": -1.43}], "agreement": {"margin": 0.05, "all methods": {"on_each_member's_sign": {"agree": 3, "disagree": 0}, "on_each_pair's_order": {"agree": 3, "disagree": 0}}, "rev-vdW-DF2 against r²SCAN+rVV10": {"on_each_member's_sign": {"agree": 3, "disagree": 0}, "on_each_pair's_order": {"agree": 3, "disagree": 0}, "mean_difference": 0.243, "mean_absolute_difference_as_percent_of_the_mean_size": 17.4, "mean_absolute_difference_in_changes_between_members_as_percent_of_their_mean_size": 2.6}, "vdW-DF2 against r²SCAN+rVV10": {"on_each_member's_sign": {"agree": 3, "disagree": 0}, "on_each_pair's_order": {"agree": 3, "disagree": 0}, "mean_difference": 0.573, "mean_absolute_difference_as_percent_of_the_mean_size": 41.1, "mean_absolute_difference_in_changes_between_members_as_percent_of_their_mean_size": 8.6}}}]}